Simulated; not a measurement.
{"material": "Fm-3m Al(100) on P4₂/nmc HfO₂(001)", "family": "metals on semiconductors and insulators", "design": {"substrate": "HfO2 P4_2/nmc", "film": "Al", "fit": 1}, "method": "One abrupt interface between two stoichiometric slabs in vacuum, at 0 K, with the film strained to the substrate. Indices are on the axes of each space group's standard setting. Each crystal was relaxed beforehand in r²SCAN+rVV10 in VASP. The learned potential PET-MAD ranked its faces and endings, and with D3 chose the arrangement, and but for magnetic metals and some other magnets set the film's thinning and inner displacements and each slab's far face, which DFT holds as they are. r²SCAN+rVV10 in our DFT code (PAW, 480 eV, dipole correction) relaxed up to 6 Å on each side of the interface, and the same atoms of each slab alone, for up to three pairs of endings. The values are those of the pair with the highest work of separation less the cost of its two cuts, which is the potential's less what the bare slabs gain in DFT. Band edges are those of the unstrained bulk crystals in HSE06, plus any spin–orbit shift from r²SCAN in VASP, lined up by the atoms' potentials in each slab's middle, and followed to the interface along any field there.", "check_against_measurements": {"summary": "The barriers were compared with published measurements on 249 pairs, whatever face was measured and with a pair's two barriers related by its measured gap, and were 0.45 eV off for electrons and 0.53 for holes (root mean square), with the largest misses on wide gaps. Their differences between two substrates under one metal beat predicting none, though for electrons only narrowly without the gaps of over 5 eV, but those between two metals on one substrate didn't: they were 0.44 eV off against 0.38, though 70% of those measured at 0.2 eV or more had the right sign. The works were compared with those of 62 pairs, mostly from liquid drops on ceramics or glass and then raised by 28% (the median by which the solid metals' calculated surface energies exceed their liquids' measured surface tensions), and were 0.76 J/m² too high on average, most of all on nitrides, SiC and diamond, and their differences were worse than predicting none (1.04 against 0.54 J/m²). The dipole is unchecked. Where two metals' barriers were calculated to differ by 0.65 eV or more, the measured difference was typically a third of that, so a ranking of metals is the calculation's, and may not hold in real contacts. The 25 electron barriers that were calculated at 0.6 eV or less, with 1.5 eV or more for holes, were 0.5 eV too low on average. About a fifth of the library was added after this comparison: most of its magnets, ordered alloys and semimetals, every crystal of over 24 atoms, and those with Pr, Nd or a noble gas. Eleven electron barriers with those metals, seven of them Cr's, were then 0.77 eV off, or 0.43 without Cr on BN, which was 2.2 eV too low. Three more were stopped unfinished.", "properties": {"electron barrier": {"bar": "missed, with an error in a change of substrate of 0.63 eV, against a bar of 0.40 and 1.31 for predicting no change", "least_change_taken_as_resolved": "0.65 eV"}, "hole barrier": {"bar": "missed, with an error in a change of substrate of 0.80 eV, against a bar of 0.40 and 1.71 for predicting no change", "least_change_taken_as_resolved": "0.8 eV"}}, "failed": {"a barrier's change between two metals on one substrate": "an error of 0.44 eV, against a bar of 0.40 and 0.38 for predicting no change", "work of separation": "an error in a change of 1.04 J/m², against a bar of 0.45 and 0.54 for predicting no change"}}, "warnings": ["Nothing tests how far the two crystals would react in time, or whether this interface could be grown. Other faces, endings or oxygen contents can give very different values."], "caution": "Some of these results are doubtful; see the notes after them.", "substrate": {"formula": "HfO2", "space_group": "P4_2/nmc", "lattice_lengths_A": [3.564, 3.564, 5.152], "face": "(001)", "cells_in_the_ending": 1, "outer_planes_before_relaxing": "O, Hf at 1.0 Å, O at 2.1 Å, O at 2.6 Å", "on_the_relaxed_bare_face": "each element's outermost atom lies at a depth of 0.0 Å for O and 0.9 Å for Hf", "hse06_gap_eV": 6.3, "r2scan_rvv10_gap_without_spin_orbit_coupling_eV": 5.16, "spin_orbit_coupling_included": true, "bare_ionisation_energy_eV": 9.07, "bare_electron_affinity_eV": 2.76}, "film": {"formula": "Al", "space_group": "Fm-3m", "lattice_lengths_A": [3.978, 3.978, 3.978], "face": "(100)", "cells_in_the_ending": 1, "outer_planes_before_relaxing": "Al, Al at 2.0 Å", "note": "The lattice lengths are the unstrained crystal's, and the bare levels the strained film's.", "bare_work_function_eV": 4.27}, "fit": "8 cells of Al(100) on 5 of HfO₂(001), with [010] along [120], in 63.5 Å² and 153 atoms; the film is strained by +0.2% and +0.2% in the plane and −0.1% along its normal", "values": {"electron_barrier_eV": 1.26, "hole_barrier_eV": 5.04, "work_of_separation_J_per_m2": 1.08, "shortest_distance_across_A": 1.82, "interface_dipole_eV": 0.24}, "standard_errors": {}, "definitions": {"electron_barrier_eV": "The substrate's conduction edge less the Fermi level.", "hole_barrier_eV": "The Fermi level less the substrate's valence edge.", "work_of_separation_J_per_m2": "The energy to part the interface into two relaxed slabs, with the film still strained.", "shortest_distance_across_A": "The shortest distance between an atom of the substrate and one of the film.", "interface_dipole_eV": "How far joining raises the film's levels against the substrate's, from where a common vacuum level puts them."}, "search": ["the learned potential PET-MAD, with D3's dispersion, relaxed 32 placings, and has a work of separation of 1.14 J/m² for this one", "HfO₂ ends, before relaxing and in one cell of its face, in O, Hf at 1.0 Å, O at 2.1 Å, O at 2.6 Å"], "other_endings": [], "bonding": "shortest distance across 1.82 Å (Al–O, the film's atom first); contacts within 1.17 times their covalent radii and 0.7 Å of both atoms' shortest: Al–O 7.9 per nm² at 1.82–1.90 Å, Al–Hf 6.3 per nm² at 2.93–3.17 Å", "structure": {"cell_A": [[3.564, 7.128, 0.0], [-7.128, 3.564, 0.0], [0.0, 0.0, 43.2]], "symbols": "O Hf O O Hf O O Hf O O Hf O O Hf O O Hf O O Hf O O Hf O O Hf O O Hf O O Hf O O Hf O O Hf O O Hf O O Hf O O Hf O O Hf O O Hf O O Hf O O Hf O O Hf O O Hf O O Hf O O Hf O O Hf O O Hf O O Hf O O Hf O O Hf O O Hf O O Hf O O Hf O O Hf O O Hf O O Hf O Al Al Al Al Al Al Al Al Al Al Al Al Al Al Al Al Al Al Al Al Al Al Al Al Al Al Al Al Al Al Al Al Al Al Al Al Al Al Al Al Al Al Al Al Al Al Al Al", "substrate_atoms": 105, "positions_from_the_learned_potential_A": [[-1.81, 3.57, 6.93], [-1.8, 5.35, 7.88], [-3.59, 5.36, 8.81], [-1.8, 3.57, 9.54], [-3.59, 3.56, 10.51], [-3.57, 5.35, 11.51], [-1.78, 3.56, 12.11], [-1.78, 5.35, 13.12], [-3.56, 5.35, 14.16], [-1.78, 3.56, 14.66], [-3.56, 3.56, 15.7], [-3.56, 5.35, 16.74], [-1.78, 3.56, 17.24], [-1.78, 5.35, 18.28], [-3.56, 5.37, 19.35], [-1.78, 3.6, 19.91], [-3.56, 3.56, 20.84], [-3.73, 5.35, 21.91], [-2.16, 3.47, 22.63], [-1.87, 5.33, 23.26], [-3.46, 5.42, 24.52], [-1.81, 7.14, 6.93], [-1.8, 8.92, 7.88], [-3.59, 8.92, 8.81], [-1.8, 7.14, 9.54], [-3.59, 7.13, 10.51], [-3.57, 8.91, 11.51], [-1.78, 7.13, 12.11], [-1.78, 8.91, 13.12], [-3.56, 8.91, 14.16], [-1.78, 7.13, 14.66], [-3.56, 7.13, 15.7], [-3.56, 8.91, 16.74], [-1.78, 7.13, 17.24], [-1.78, 8.91, 18.28], [-3.57, 8.94, 19.36], [-1.8, 7.16, 19.84], [-3.57, 7.17, 20.83], [-3.75, 9.0, 21.92], [-2.0, 7.13, 22.42], [-1.97, 8.95, 23.33], [-3.68, 8.37, 24.4], [-5.37, 3.57, 6.93], [-5.37, 5.35, 7.88], [-0.02, 1.79, 8.81], [-5.37, 3.57, 9.54], [3.54, 7.13, 10.51], [-0.0, 1.78, 11.51], [-5.34, 3.56, 12.11], [-5.35, 5.35, 13.12], [0.0, 1.78, 14.16], [-5.35, 3.56, 14.66], [0.0, 0.0, 15.7], [0.0, 1.78, 16.74], [-5.35, 3.56, 17.24], [-5.35, 5.35, 18.28], [-0.0, 1.82, 19.36], [-5.37, 3.62, 19.88], [-0.01, 0.08, 20.86], [-0.27, 1.82, 21.94], [-5.62, 3.68, 22.6], [-5.31, 5.42, 23.52], [0.04, 2.49, 24.38], [1.76, 3.57, 6.93], [1.76, 5.35, 7.88], [-0.02, 5.36, 8.81], [1.76, 3.57, 9.54], [-0.02, 3.56, 10.51], [-0.0, 5.35, 11.51], [-5.34, 7.13, 12.11], [1.78, 5.35, 13.12], [-0.0, 5.35, 14.16], [1.78, 3.56, 14.66], [0.0, 3.56, 15.7], [-0.0, 5.35, 16.74], [1.78, 3.56, 17.24], [1.78, 5.35, 18.28], [0.01, 5.39, 19.35], [1.78, 3.58, 19.83], [0.04, 3.53, 20.83], [-0.16, 5.31, 21.91], [1.67, 3.6, 22.48], [1.64, 5.37, 23.49], [-0.24, 5.47, 24.47], [1.76, 7.14, 6.93], [-1.8, 1.79, 7.88], [-0.02, 8.92, 8.81], [1.76, 7.14, 9.54], [-0.02, 7.13, 10.51], [-0.0, 8.91, 11.51], [1.78, 7.13, 12.11], [-1.78, 1.78, 13.12], [-3.56, 1.78, 14.16], [1.78, 7.13, 14.66], [0.0, 7.13, 15.7], [-3.56, 1.78, 16.74], [1.78, 7.13, 17.24], [-1.78, 1.78, 18.28], [-3.56, 1.83, 19.34], [1.76, 7.19, 19.9], [-0.03, 7.16, 20.85], [-0.4, 8.94, 21.82], [1.49, 7.18, 22.62], [-1.8, 1.77, 23.66], [-0.3, 8.66, 24.43], [-2.09, 6.86, 36.27], [-3.87, 7.75, 34.24], [-2.08, 6.86, 32.23], [-3.86, 7.72, 30.21], [-2.11, 6.89, 28.04], [-4.01, 7.86, 26.14], [-3.87, 3.29, 36.27], [-5.65, 4.19, 34.24], [-3.86, 3.3, 32.23], [-5.65, 4.2, 30.25], [-3.92, 3.3, 28.28], [-5.73, 3.91, 26.27], [-1.19, 4.18, 36.27], [-2.98, 5.08, 34.24], [-1.19, 4.19, 32.23], [-2.96, 5.09, 30.19], [-1.14, 4.26, 28.29], [-3.13, 5.04, 26.29], [1.48, 5.08, 36.27], [-0.3, 5.97, 34.24], [1.48, 5.08, 32.23], [-0.31, 6.0, 30.24], [1.48, 5.07, 28.21], [-0.24, 5.85, 26.27], [0.59, 7.75, 36.27], [-1.19, 8.64, 34.24], [0.59, 7.75, 32.23], [-1.21, 8.64, 30.2], [0.61, 7.75, 28.29], [-0.88, 8.63, 26.2], [-0.3, 1.51, 36.27], [-2.09, 2.4, 34.24], [-0.3, 1.51, 32.23], [-2.08, 2.39, 30.24], [-0.26, 1.5, 28.26], [-2.02, 2.58, 26.54], [-4.76, 5.97, 36.27], [0.59, 3.29, 34.24], [-4.76, 5.97, 32.23], [0.58, 3.31, 30.23], [-4.79, 5.96, 28.22], [0.62, 3.04, 26.09], [-2.98, 9.53, 36.27], [2.37, 6.86, 34.24], [-2.97, 9.53, 32.23], [2.39, 6.83, 30.22], [-3.02, 9.48, 28.22], [2.25, 7.05, 26.22]], "relaxed_positions_A": [[-1.81, 3.57, 6.93], [-1.8, 5.35, 7.88], [-3.59, 5.36, 8.81], [-1.8, 3.57, 9.54], [-3.59, 3.56, 10.51], [-3.57, 5.35, 11.51], [-1.78, 3.56, 12.11], [-1.78, 5.35, 13.12], [-3.56, 5.35, 14.16], [-1.78, 3.56, 14.66], [-3.56, 3.56, 15.7], [-3.56, 5.35, 16.74], [-1.78, 3.56, 17.24], [-1.78, 5.35, 18.28], [-3.56, 5.32, 19.29], [-1.77, 3.57, 19.88], [-3.56, 3.56, 20.86], [-3.63, 5.37, 21.84], [-2.02, 3.48, 22.54], [-1.86, 5.34, 23.24], [-3.44, 5.39, 24.45], [-1.81, 7.14, 6.93], [-1.8, 8.92, 7.88], [-3.59, 8.92, 8.81], [-1.8, 7.14, 9.54], [-3.59, 7.13, 10.51], [-3.57, 8.91, 11.51], [-1.78, 7.13, 12.11], [-1.78, 8.91, 13.12], [-3.56, 8.91, 14.16], [-1.78, 7.13, 14.66], [-3.56, 7.13, 15.7], [-3.56, 8.91, 16.74], [-1.78, 7.13, 17.24], [-1.78, 8.91, 18.28], [-3.57, 8.89, 19.3], [-1.79, 7.13, 19.82], [-3.57, 7.2, 20.87], [-3.63, 9.0, 21.87], [-1.9, 7.15, 22.39], [-1.94, 8.98, 23.35], [-3.61, 8.38, 24.35], [-5.37, 3.57, 6.93], [-5.37, 5.35, 7.88], [-0.02, 1.79, 8.81], [-5.37, 3.57, 9.54], [3.54, 7.13, 10.51], [-0.0, 1.78, 11.51], [-5.34, 3.56, 12.11], [-5.35, 5.35, 13.12], [0.0, 1.78, 14.16], [-5.35, 3.56, 14.66], [0.0, 0.0, 15.7], [0.0, 1.78, 16.74], [-5.35, 3.56, 17.24], [-5.35, 5.35, 18.28], [-0.0, 1.79, 19.31], [-5.37, 3.57, 19.86], [-0.0, 0.08, 20.87], [-0.1, 1.81, 21.9], [-5.44, 3.67, 22.52], [-5.35, 5.43, 23.52], [-0.01, 2.48, 24.34], [1.76, 3.57, 6.93], [1.76, 5.35, 7.88], [-0.02, 5.36, 8.81], [1.76, 3.57, 9.54], [-0.02, 3.56, 10.51], [-0.0, 5.35, 11.51], [-5.34, 7.13, 12.11], [1.78, 5.35, 13.12], [0.0, 5.35, 14.16], [1.78, 3.56, 14.66], [0.0, 3.56, 15.7], [0.0, 5.35, 16.74], [1.78, 3.56, 17.24], [1.78, 5.35, 18.28], [0.01, 5.35, 19.3], [1.78, 3.55, 19.84], [0.04, 3.54, 20.87], [-0.11, 5.32, 21.88], [1.75, 3.62, 22.47], [1.65, 5.37, 23.57], [-0.26, 5.51, 24.45], [1.76, 7.14, 6.93], [-1.8, 1.79, 7.88], [-0.02, 8.92, 8.81], [1.76, 7.14, 9.54], [-0.02, 7.13, 10.51], [-0.0, 8.91, 11.51], [1.78, 7.13, 12.11], [-1.78, 1.78, 13.12], [-3.56, 1.78, 14.16], [1.78, 7.13, 14.66], [0.0, 7.13, 15.7], [-3.56, 1.78, 16.74], [1.78, 7.13, 17.24], [-1.78, 1.78, 18.28], [-3.56, 1.8, 19.3], [1.76, 7.15, 19.89], [-0.03, 7.15, 20.89], [-0.23, 8.93, 21.85], [1.63, 7.15, 22.6], [-1.86, 1.77, 23.66], [-0.29, 8.58, 24.43], [-2.11, 6.86, 36.32], [-3.89, 7.75, 34.29], [-2.1, 6.86, 32.28], [-3.86, 7.73, 30.19], [-2.12, 6.88, 27.97], [-4.03, 7.89, 26.07], [-3.89, 3.29, 36.32], [-5.67, 4.19, 34.29], [-3.89, 3.3, 32.28], [-5.66, 4.19, 30.22], [-3.92, 3.32, 28.23], [-5.72, 3.9, 26.18], [-1.22, 4.18, 36.32], [-3.0, 5.08, 34.29], [-1.21, 4.19, 32.28], [-2.99, 5.1, 30.17], [-1.19, 4.26, 28.26], [-3.19, 5.07, 26.24], [1.46, 5.08, 36.32], [-0.32, 5.97, 34.29], [1.46, 5.08, 32.28], [-0.32, 6.01, 30.21], [1.48, 5.05, 28.21], [-0.22, 5.8, 26.25], [0.57, 7.75, 36.32], [-1.22, 8.64, 34.29], [0.57, 7.75, 32.28], [-1.23, 8.65, 30.18], [0.6, 7.72, 28.25], [-0.89, 8.6, 26.19], [-0.32, 1.51, 36.32], [-2.11, 2.4, 34.29], [-0.32, 1.51, 32.28], [-2.1, 2.4, 30.23], [-0.26, 1.51, 28.22], [-2.02, 2.6, 26.47], [-4.78, 5.97, 36.32], [0.57, 3.29, 34.29], [-4.78, 5.97, 32.28], [0.56, 3.32, 30.22], [-4.79, 6.0, 28.19], [0.68, 3.03, 26.01], [-3.0, 9.53, 36.32], [2.35, 6.86, 34.29], [-2.99, 9.53, 32.28], [2.38, 6.84, 30.21], [-3.01, 9.46, 28.15], [2.24, 7.06, 26.19]], "largest_force_eV_per_A": 0.05}, "notes_on_the_results": {"known_limit": "Against measurements of liquid metals on crystals with a gap, this method's works of separation did worse than predicting no change. They are those of ideal, clean faces, and can be many times the measured ones, above all on diamond, SiC and nitrides. "}, "run_times": ["structure search with the learned potential PET-MAD and D3 (153 atoms): 320 s on 16 vCPUs (AMD EPYC).", "r²SCAN+rVV10 potentials and edges of a bulk crystal in our DFT code (6 atoms): 4 s on 16 vCPUs (AMD EPYC).", "HSE06 band edges of a bulk crystal in our DFT code (6 atoms): 7 s on 16 vCPUs (AMD EPYC).", "r²SCAN+rVV10 relaxation of a slab in our DFT code, 3 runs (48 to 153 atoms): 21 to 401 s each on 16 vCPUs (AMD EPYC, Intel Xeon).", "r²SCAN+rVV10 single point of a slab in our DFT code, 3 runs (48 to 153 atoms): 26 to 235 s each on 16 vCPUs (AMD EPYC, Intel Xeon)."]}